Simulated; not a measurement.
{"formula": "La2NiGe3", "space_group": "P6/mmm", "property": "orbital make-up of the electronic states", "method": {"name": "r²SCAN, with Löwdin's projections of the states", "program": "our DFT code", "known_error": "In our tests on 61 crystals, our DFT code and VASP agreed within 0.05 eV on a centre and 1 point on a share nine times in ten, but another choice of orbitals often changes a share by 10 to 60% of itself, and typically moves a centre by 0.1 eV, or by 0.3 for an early metal's d and 0.7 for a metal's p."}, "notes": ["Our DFT code projects the states on free atoms' orbitals, made orthogonal by Löwdin's method, and our own script averages over energy, so counts and shares are approximate.", "A shell's centre is the mean energy of the middle 80% of its filled states, over all its element's atoms, and its marks are the means around their 10% and 90% points. Its count includes its share of the bonds, so a formally empty shell has one too.", "Energies are from the Fermi level, and states are counted down to −12 eV, or −17 for La 5d, Ge 4s and Ge 4p. A shell may have gaps between its marks, so its centre is a mean and needn't be a level. Weight in a distant band can pull a mark far out, and the centre too.", "Densities of states are of both spins, and are converged to about 5%, except beside narrow peaks and in dips. Those at the Fermi level are averaged over about 0.1 eV, so beside a steep edge they take in its tail.", "The rest of the states lies in shells that aren't named, such as most elements' outer s, or in no orbital, as between the atoms. Most metals' empty p shells aren't projected on, so their neighbours' counts and shares take in part of that weight.", "The d shell of La is wide enough to take in part of the neighbours' states, so its weight in the filled states and at the Fermi level can be too high.", "The f shell of La is empty in the free atom, so its count is mixed in from other states, and its weight in the filled states and at the Fermi level depends much on the projection."], "values": {"filled_shells": {"La 5d": {"electrons_per_atom": 2.1, "centre_eV": -2.36, "lower_mark_eV": -7.8, "upper_mark_eV": -0.4}, "La 4f": {"electrons_per_atom": 0.2, "centre_eV": -1.71, "lower_mark_eV": -5.2, "upper_mark_eV": -0.3}, "Ni 3d": {"electrons_per_atom": 8.9, "centre_eV": -1.86, "lower_mark_eV": -3.0, "upper_mark_eV": -0.9}, "Ge 4s": {"electrons_per_atom": 1.3, "centre_eV": -8.87, "lower_mark_eV": -10.8, "upper_mark_eV": -4.9}, "Ge 4p": {"electrons_per_atom": 2.9, "centre_eV": -2.9, "lower_mark_eV": -6.6, "upper_mark_eV": -0.9}}, "states_at_the_fermi_level_per_eV_per_atom": 0.41, "mean_states_per_eV_per_atom_in_ranges_from_the_fermi_level": {"−1.5 to 0 eV": 0.71, "−0.3 to 0 eV": 0.43, "0 to 0.3 eV": 0.41, "0 to 1.5 eV": 0.54}, "shares_at_the_fermi_level_percent": {"La 5d": 54, "Ge 4p": 17, "Ni 3d": 17, "La 4f": 5, "Ge 4s": 1, "the rest": 6}, "states_at_the_fermi_level_per_eV_per_atom_of_its_element": {"La 5d": 0.67, "La 4f": 0.062, "Ni 3d": 0.41, "Ge 4s": 0.006, "Ge 4p": 0.14}}, "structure": {"cell": {"a": 8.37, "c": 4.395}, "sites": [["La", "1a", 0, 0, 0], ["La", "3f", 0.5, 0, 0], ["Ni", "2d", "1/3", "2/3", 0.5], ["Ge", "6m", 0.1733, 0.3466, 0.5]], "relaxed_in": "r²SCAN", "starting_structure": "a guess, made by putting other elements into another crystal's structure, and relaxing or resizing it with learned potentials"}, "ground_state": {"method": "r²SCAN", "program": "our DFT code", "energy_above_hull_meV_per_atom": 0, "magnetic_order": "none"}, "notes_on_the_results": {"notes": ["Within 1.5 eV of the Fermi level the density of states, per eV and atom and averaged over about 0.1 eV, is highest (1.24) at the lower end of that range. Within 1.5 eV of the Fermi level it is lowest (0.25) at +0.40 eV."]}, "run_times": {"this_property": ["Our DFT code, r²SCAN single point with density of states (12 atoms, 200 k-points, 1,215-point k-mesh for the density of states): 22 s on 16 vCPUs (AMD EPYC)."]}}